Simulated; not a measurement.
{"formula": "K3AsO3Se", "space_group": "P2_1/m", "property": "effective masses", "method": {"name": "r²SCAN without spin–orbit coupling or phonons, as the bare bands' conductivity masses, averaged over each edge's carriers at 300 K", "program": "The DFT code and BoltzTraP2 26.3.1", "known_error": "We have no test on bands as narrow as its holes', whose masses depend strongly on the functional, and whose real carriers often hop as small polarons, while in our tests the electrons' masses of 12 semiconductors were 8% off HSE06's."}, "notes": ["A carrier's mass is the harmonic mean over directions.", "The distance to the next band is the least at one k-point, among the states within 0.1 eV of the edge.", "Coordinates of k are in the reciprocal axes of the conventional cell.", "The remaining notes are on the crystal's structure and ground state.", "The gap in r²SCAN is typically 20 to 30% too narrow, by our tests."], "values": {"electron_mass_mₑ": 0.48, "electron_masses_by_direction_mₑ": {"at 11° from [10−1]": 0.38, "along b": 0.52, "at 4° from [101]": 0.6}, "electron_density_of_states_mass_mₑ": 0.47, "effective_density_of_conduction_states_at_300_K_per_cm3": 8.2e+18, "conduction_bottom_at": "Γ", "distance_to_the_next_conduction_band_eV": 0.75, "hole_mass_mₑ": 10, "hole_masses_by_direction_mₑ": {"along b": 4.4, "at 13° from c": 21, "at 13° from the normal to the bc plane": 47}, "hole_density_of_states_mass_mₑ": 9.8, "effective_density_of_valence_states_at_300_K_per_cm3": 7.6e+20, "valence_top_at": "zone-boundary point k = (0, 0, 0.5)", "distance_to_the_next_valence_band_eV": 0.0}, "structure": {"cell": {"a": 6.854, "b": 5.938, "c": 8.955, "beta": 104.73}, "sites": [["K", "2e", 0.1766, 0.25, 0.0317], ["K", "2e", 0.2778, 0.25, 0.4822], ["K", "2e", 0.7476, 0.25, 0.2399], ["As", "2e", 0.8057, 0.25, 0.7103], ["O", "2e", 0.6941, 0.25, 0.519], ["O", "4f", 0.052, 0.5168, 0.2381], ["Se", "2e", 0.5566, 0.25, 0.8479]], "relaxed_in": "r²SCAN", "starting_structure": "a guess, made by putting other elements into another crystal's structure, and relaxing or resizing it with learned potentials"}, "ground_state": {"method": "r²SCAN", "program": "dft", "energy_above_hull_meV_per_atom": 0, "magnetic_order": "none"}, "run_times": {"this_property": ["r²SCAN single point with band energies, 6 runs (16 atoms, 36 k-points): from 9 s (bands at 53 k-points) to 36 s (bands at 256 k-points) on 16 vCPUs (Intel Xeon), summing to 2.1 min.", "BoltzTraP2, band interpolation and Boltzmann transport (16 atoms, 5 bands, 459 irreducible k-points): 16 s on 4 vCPUs (Intel Xeon).", "Together these used 35 vCPU-minutes."]}}